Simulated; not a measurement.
{"subject": "a clean grain boundary", "material": "IrAl (CsCl type)", "boundary": "Σ33 (441)[1-10] symmetric tilt boundary", "method": "Plane-wave PAW DFT in our DFT code, at 0 K, without vibrations or spin–orbit coupling. The cell is a periodic bicrystal of 176 atoms, with two equivalent boundaries about 12 Å apart. r²SCAN relaxed its atoms (to 0.01 eV/Å, from a shaken start in place of the program's test for saddles) and its third vector, with the other two held at r²SCAN's bulk lattice. The boundary's energy is the bicrystal's excess over the perfect crystal, on the same k-points in the plane. The work of separation is the energy to part one boundary into two faces in the same repeat, so it has no plastic work and no larger reconstruction. The faces are as the cut leaves them, and may keep part of the boundary. r²SCAN relaxed the faces on a coarser mesh, and their energy is on the bicrystal's. The values in PBEsol and RPBE are single points on r²SCAN's structures, scaled evenly to each method's own bulk volume. The bicrystal's mesh has 34 k-points, a Gaussian smearing of 0.15 eV is extrapolated to none, and the smooth cutoff's middle is 570 eV in r²SCAN, 450 eV in PBEsol and 450 eV in RPBE. The search for lower electronic states was on for these energies.", "search": "Potentials only proposed the structures. 2,944 trials, many with annealing, varied the grains' slide and the boundary's number of atoms, in repeats of up to 2 coincidence cells, at the crystal's own composition. Most ran on the learned potential NEP89, and the learned potential PET-MAD ranked the best. The first two searches, which were independent, did not end on the same energy. r²SCAN relaxed 8 candidates, and this is the lowest that ended soundly, or the simplest within 0.003 J/m² plus 0.7% of it. The cut is the weakest that the potential found among 142 flat and wavy ones.", "lab_check": "Our energies of conducting compounds' boundaries have no lab check, as we found no usable measurement.", "our_tests": "These are of samples from all our crystals. Of 62 boundaries searched again, about three times as long and from other seeds, 4 fell by 3 to 5% in energy and no other by over 1%. In 30, grains 1.7 times as thick changed the energy by 1.3% on average (at most 6.5%), and the excess volume by 0.03 Å (10% of its mean). Relaxing 13 again, with no symmetry and the program's own tolerances and test for saddles, left 12 within 0.5%, while one grain of the other transformed. On six, VASP's r²SCAN was within 3% of our DFT code's in the work of separation, and in the energy within 4%, or 0.003 J/m² for a twin of 0.02.", "doubts": ["Its work of separation is an upper bound, as a larger repeat or a further search may find a weaker cut."], "geometry": {"relation": "The upper grain is the lower one turned by 180° about the boundary's normal.", "disorientation_deg": 20.1, "lower_grain's_directions": {"x": "[1-10]", "y": "[11-8]"}, "r²SCAN_lattice_constants_A": [2.994, 2.994, 2.994], "in_series": ["symmetric tilt about [1-10], at 159.9° (the tilt angle, which is 0° on (001))"]}, "boundary_energy_J_m2": {"r²SCAN": 1.497, "PBEsol": 1.461, "RPBE": 1.257}, "work_of_separation_J_m2": {"r²SCAN": 3.09, "PBEsol": 3.25, "RPBE": 2.52}, "agreement": "The methods agree on the sign of the boundary's energy, and span 16% of r²SCAN's value. The methods agree on the sign of the work of separation, and span 24% of r²SCAN's value.", "r²SCAN_form": {"about": "A bond joins unlike atoms within 3.24 Å, so any between like atoms go uncounted. An atom is disturbed if its nearest shells, of twelve or more atoms, lie, as a root mean square, over a tenth of the shortest bond from their places in either grain. A hole's radius is the distance from its middle to the nearest nucleus. Counts are for one boundary.", "excess_volume_A3_per_A2": 0.45, "repeat_in_coincidence_cells": 2, "repeat's_area_A2": 103.0, "the_boundary's_plane_is": "no mirror or glide plane", "disturbed_atoms_per_nm2": 39.8, "net_bonds_missing_per_nm2": 19.4, "bonds_cut_in_separation_per_nm2": 22.3, "shortest_distances_A": {"bicrystal": {"Al–Al": 2.5, "Al–Ir": 2.37, "Ir–Ir": 2.71}, "bulk": {"Al–Al": 2.99, "Al–Ir": 2.59, "Ir–Ir": 2.99}}, "roomiest_hole's_radius_A": {"bicrystal": 2.25, "bulk": 1.67}}, "r²SCAN_sites": {"about": "The 12 most disturbed of the boundary's unlike sites, and then the bulk's.", "columns": ["element", "height_over_the_boundary_A", "in_each_repeat", "bonds", "shortest_bond_A", "mean_bond_A", "voronoi_volume_A3", "bader_charge_e"], "rows": [["Ir", -0.02, 1, 5, 2.37, 2.51, 15.6, -2.15], ["Ir", -0.02, 1, 5, 2.37, 2.51, 15.6, -2.16], ["Al", -0.01, 1, 6, 2.62, 2.7, 16.8, 2.05], ["Al", -0.02, 1, 6, 2.37, 2.61, 14.7, 2.19], ["Al", 0.49, 1, 6, 2.42, 2.65, 15.5, 2.15], ["Al", -0.54, 1, 6, 2.42, 2.64, 15.5, 2.15], ["Al", 0.74, 1, 7, 2.57, 2.77, 16.3, 2.11], ["Al", -0.82, 1, 7, 2.57, 2.76, 16.2, 2.11], ["Al", 2.15, 1, 7, 2.42, 2.54, 13.8, 2.24], ["Al", -2.17, 1, 7, 2.42, 2.54, 13.9, 2.24], ["Ir", 2.37, 1, 7, 2.5, 2.57, 13.9, -2.45], ["Ir", -2.4, 1, 7, 2.49, 2.57, 14.0, -2.43], ["Ir", "bulk", null, 8, 2.59, 2.59, 13.4, -2.33], ["Al", "bulk", null, 8, 2.59, 2.59, 13.4, 2.33]]}, "r²SCAN_other_forms": [{"repeat_in_coincidence_cells": 2, "boundary_energy_J_m2": 1.5, "excess_volume_A3_per_A2": 0.4}, {"repeat_in_coincidence_cells": 2, "boundary_energy_J_m2": 1.529, "excess_volume_A3_per_A2": 0.48}], "r²SCAN_structure": {"about": "The relaxed bicrystal, in Cartesian Å. One boundary lies at z = 11.91, and the other at about 0.", "cell": [[8.467, 0.0, 0.0], [-2.117, 12.16, 0.0], [0.0, 0.0, 23.83]], "atoms": ["Al 0.68 7.01 0.49", "Al 1.16 0.25 0.74", "Ir 7.40 5.21 0.90", "Ir 3.15 5.10 0.95", "Al 5.28 3.64 1.01", "Al 1.04 3.62 1.01", "Ir 3.15 2.05 1.09", "Ir 7.42 2.12 1.11", "Al 5.28 0.58 1.19", "Ir 5.37 11.42 1.76", "Ir 1.12 11.29 1.81", "Al -1.07 9.96 2.15", "Al 3.32 9.95 2.17", "Ir 5.40 8.48 2.37", "Ir 1.15 8.52 2.39", "Al 3.24 7.07 2.45", "Al -1.04 7.03 2.61", "Ir 1.07 5.55 2.85", "Ir 5.29 5.52 2.86", "Al 7.42 4.02 3.04", "Al 3.18 3.99 3.09", "Ir 5.29 2.51 3.26", "Ir 1.06 2.54 3.29", "Al 3.16 1.06 3.48", "Al 7.42 1.07 3.49", "Ir 3.17 11.80 3.87", "Ir -1.06 11.80 3.89", "Al 5.31 10.33 4.12", "Al 1.06 10.33 4.16", "Ir 3.19 8.84 4.46", "Ir -1.05 8.84 4.49", "Al 1.07 7.37 4.65", "Al 5.30 7.35 4.66", "Ir 3.18 5.90 4.90", "Ir 7.42 5.89 4.93", "Al 1.06 4.41 5.09", "Al 5.30 4.42 5.09", "Ir 7.40 2.93 5.36", "Ir 3.18 2.91 5.37", "Al 5.30 1.46 5.66", "Al 1.06 1.46 5.66", "Ir 5.27 12.16 5.94", "Ir 1.06 12.16 5.94", "Al 3.18 10.69 6.21", "Al -1.06 10.70 6.22", "Ir 5.29 9.24 6.51", "Ir 1.07 9.24 6.52", "Al 3.18 7.74 6.77", "Al -1.05 7.74 6.80", "Ir 1.07 6.27 6.96", "Ir 5.30 6.26 6.97", "Al 3.19 4.79 7.21", "Al 7.41 4.79 7.23", "Ir 1.07 3.32 7.40", "Ir 5.30 3.32 7.42", "Al 3.18 1.82 7.73", "Al 7.43 1.83 7.75", "Ir 1.06 0.36 7.99", "Ir 5.29 0.35 8.01", "Al 5.31 11.09 8.38", "Al 1.04 11.10 8.40", "Ir -1.05 9.63 8.60", "Ir 3.17 9.64 8.61", "Al 5.30 8.16 8.79", "Al 1.06 8.14 8.84", "Ir 3.18 6.62 9.02", "Ir -1.06 6.62 9.03", "Al 1.08 5.12 9.28", "Al 5.35 5.09 9.42", "Ir 3.26 3.64 9.48", "Ir 7.52 3.67 9.51", "Al 5.44 2.21 9.70", "Al 1.05 2.19 9.75", "Ir 3.23 0.86 10.08", "Ir 7.48 0.75 10.11", "Al 3.16 11.57 10.67", "Ir 5.31 10.06 10.76", "Ir 1.03 10.09 10.79", "Al -1.08 8.50 10.86", "Al 3.16 8.54 10.88", "Ir 5.25 7.03 10.94", "Ir 1.06 6.96 10.98", "Al -0.97 11.86 11.10", "Al 2.84 5.19 11.37", "Ir 1.93 2.88 11.89", "Al 4.24 2.35 11.90", "Ir 6.56 2.83 11.90", "Al 0.01 4.73 11.90", "Al 5.67 5.15 12.40", "Al 5.19 11.91 12.65", "Ir -1.05 6.95 12.81", "Ir 3.20 7.06 12.86", "Al 1.07 8.52 12.92", "Al 5.31 8.54 12.93", "Ir 3.20 10.11 13.00", "Ir -1.07 10.04 13.02", "Al 1.08 11.58 13.11", "Ir 0.98 0.74 13.67", "Ir 5.24 0.87 13.73", "Al 7.42 2.20 14.07", "Al 3.03 2.21 14.09", "Ir 0.95 3.68 14.29", "Ir 5.20 3.64 14.30", "Al 3.11 5.09 14.36", "Al 7.39 5.13 14.53", "Ir 5.28 6.61 14.76", "Ir 1.06 6.64 14.77", "Al -1.06 8.14 14.96", "Al 3.17 8.17 15.01", "Ir 1.06 9.65 15.18", "Ir 5.29 9.62 15.20", "Al 3.19 11.10 15.39", "Al -1.07 11.09 15.41", "Ir 3.18 0.36 15.79", "Ir 7.41 0.36 15.81", "Al 1.04 1.83 16.04", "Al 5.29 1.83 16.07", "Ir 3.16 3.32 16.37", "Ir 7.40 3.32 16.40", "Al 5.28 4.79 16.57", "Al 1.05 4.81 16.57", "Ir 3.17 6.26 16.81", "Ir -1.07 6.27 16.84", "Al 5.29 7.75 17.00", "Al 1.05 7.74 17.00", "Ir -1.05 9.23 17.28", "Ir 3.17 9.25 17.28", "Al 1.05 10.70 17.57", "Al 5.29 10.70 17.58", "Ir 1.08 0.00 17.85", "Ir 5.29 0.00 17.86", "Al 3.17 1.47 18.13", "Al 7.41 1.46 18.13", "Ir 1.06 2.92 18.42", "Ir 5.28 2.92 18.44", "Al 3.17 4.42 18.69", "Al 7.40 4.42 18.72", "Ir 5.28 5.89 18.87", "Ir 1.05 5.90 18.89", "Al 3.16 7.37 19.13", "Al -1.06 7.37 19.15", "Ir 5.28 8.84 19.31", "Ir 1.05 8.84 19.33", "Al 3.17 10.34 19.64", "Al -1.08 10.33 19.66", "Ir 5.29 11.80 19.90", "Ir 1.06 11.81 19.92", "Al 1.04 1.07 20.29", "Al 5.31 1.06 20.31", "Ir 7.40 2.53 20.51", "Ir 3.18 2.52 20.52", "Al 1.05 4.00 20.71", "Al 5.29 4.02 20.75", "Ir 3.17 5.54 20.93", "Ir 7.41 5.54 20.94", "Al 5.27 7.04 21.19", "Al 1.00 7.07 21.33", "Ir 3.09 8.52 21.40", "Ir -1.17 8.49 21.43", "Al 0.91 9.95 21.62", "Al 5.30 9.97 21.66", "Ir 3.12 11.30 21.99", "Ir -1.13 11.41 22.02", "Al 3.19 0.59 22.58", "Ir 1.04 2.10 22.68", "Ir 5.32 2.07 22.71", "Al 7.43 3.66 22.78", "Al 3.19 3.62 22.79", "Ir 1.10 5.13 22.86", "Ir 5.29 5.20 22.89", "Al 7.32 0.30 23.01", "Al 3.51 6.97 23.29", "Ir 4.42 9.28 23.81", "Al 2.11 9.81 23.81", "Ir -0.21 9.33 23.81", "Al 6.34 7.43 23.82"]}, "run_times": ["search for the boundary's low forms, on the learned potential NEP89 (in LAMMPS) and the learned potential PET-MAD, 4 runs: 1,071 to 1,495 s each on 16 vCPUs (AMD EPYC, Intel Xeon).", "r²SCAN relaxation of the bulk, in our DFT code (2 atoms): 16 s on 16 vCPUs (AMD EPYC).", "r²SCAN relaxation of one form of the boundary, with single points of it and of the perfect crystal, in our DFT code, 5 runs (176 to 180 atoms): 555 to 650 s each on 32 vCPUs (AMD EPYC).", "r²SCAN relaxation of one form of the boundary, with single points of it and of the perfect crystal, in our DFT code, 3 runs (88 atoms): 464 to 658 s each on 16 vCPUs (AMD EPYC).", "r²SCAN single points of the bicrystal and the perfect crystal, in our DFT code, 3 runs (176 to 180 atoms): 2,140 to 2,874 s each on 32 vCPUs (AMD EPYC).", "search for the weakest cut, on the learned potential PET-MAD (176 atoms): 270 s on 16 vCPUs (AMD EPYC).", "r²SCAN relaxation and single point of the cleaved cell, in our DFT code (176 atoms): 2,132 s on 32 vCPUs (AMD EPYC).", "PBEsol relaxation of the bulk, in our DFT code (2 atoms): 14 s on 16 vCPUs (AMD EPYC).", "PBEsol single points of the bicrystal and the perfect crystal, in our DFT code (176 atoms): 964 s on 32 vCPUs (Intel Xeon).", "PBEsol single point of the cleaved cell, in our DFT code (176 atoms): 644 s on 32 vCPUs (Intel Xeon).", "RPBE relaxation of the bulk, in our DFT code (2 atoms): 12 s on 16 vCPUs (AMD EPYC).", "RPBE single points of the bicrystal and the perfect crystal, in our DFT code (176 atoms): 923 s on 32 vCPUs (AMD EPYC).", "RPBE single point of the cleaved cell, in our DFT code (176 atoms): 530 s on 32 vCPUs (AMD EPYC)."]}